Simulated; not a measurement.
{"property": "ideal tensile strength", "host": "GaN", "host_structure": "wurtzite", "load": "tension along [0 0 0 1]", "guest": "Ge on 1 of 8 Ga sites", "cell": "Ga7GeN8", "series": ["The ideal strength of wurtzite GaN in tension along [0 0 0 1], with a guest on 1 of 8 Ga sites", "The ideal strength of wurtzite GaN in tension along [0 0 0 1], by its share of Ge on Ga sites"], "definition": "The crystal is stretched along [0 0 0 1], which is z, with its atoms and the other five stresses relaxed. The x axis is along [2 -1 -1 0]. The guests form an ordered, neutral superlattice, whether or not so much would dissolve. Its planes of guests can set the peak, so a random solution's strength may be quite different. The ideal strength is the first peak of the true stress against the engineering strain, along a path that keeps the cell's periodicity and the symmetry that the load leaves. It is an upper bound for a crystal with no defects, and real ones usually fail far below it.", "method": "r²SCAN, PBEsol and RPBE each relaxed the crystal and followed its own path, in VASP 6.6.1 (a patched build), in a cell of 16 atoms with 576 k-points and Gaussian smearing of 0.1 eV. All values are from plane waves to 600 eV and the PAW datasets Ga_h, Ge_d_GW and N_GW_new. Stresses were corrected for the basis's Pulay stress. An optimiser of ours relaxed whatever the load's symmetry leaves free, until what was left should change the stress by about 1% or 0.02 GPa, though a point, even the peak, can be some 6% high where the crystal is about to give way. The highest point was then nudged, within that symmetry, and relaxed again more tightly. A fall of under 2% or 0.1 GPa isn't counted as a peak. The peak is the highest calculated point, so its strain can be off by half a step, and its stress can be about 2% low. HSE06 is a single point at r²SCAN's peak, on 18 k-points. Its stress is the slope of its energy along that path, with r²SCAN's change to the finer mesh added, so it only estimates its own peak. The runs had no spin. With no load, the cell was also relaxed from a shake, which found nothing over 0.015 eV lower. It was then relaxed with each unlike bond of the guest pulled open by 1 Å, which found nothing over 0.01 eV lower. The pure host's path, on its own usual k-mesh, was tested near its highest stress, and further back if it was unstable there. The test took the phonons by finite displacements (Phonopy), at the 8 wavevectors of a supercell of 32 atoms with 81 k-points, and long waves in every direction from the elastic constants under that stress. It misses instabilities at other wavevectors, and any that has healed by that strain. Wavevectors are in the conventional cell's reciprocal vectors. Gaps are those on the k-mesh. There is no spin–orbit coupling, zero-point motion or temperature.", "known_errors": "Values of this sort haven't been checked against measurements. In a sample of cases, a finer k-mesh with less smearing moved most peaks by under 1%, but several metals' by up to 7%. Where a curve pauses, the mesh can also decide whether that pause counts as the first peak, and so change the value severalfold. Single points in a second code, our DFT code, on the same structures gave most peak stresses within 2%, and all over 1 GPa within 6%. Where PBEsol's peak was estimated in the same way as HSE06's, as a test, it missed that functional's own by 1% at the median, but by over 10% in a few cases. With free carriers the first slope is less certain than the peak. On the finer mesh with less smearing it rose by 6% with B in Si, though it didn't move with Si in AlN.", "doubts": ["Some of these results are doubtful; see the notes after them."], "peak_stress_GPa": {"r2SCAN": 26.8, "PBEsol": 26.8, "RPBE": 20.7, "HSE06": 27.4}, "agreement": "The methods span 6.7 GPa, or 26% of their mean size.", "strain_at_the_peak_percent": {"r2SCAN": 13.8, "PBEsol": 13.9, "RPBE": 12.5}, "how_the_path_ends": {"r2SCAN, PBEsol and RPBE": "The stress passes through a smooth peak."}, "earlier_instability": "Whether a distortion that the path forbids sets in earlier wasn't tested. In r²SCAN, in the pure host, no tested phonon or long wave is clearly unstable at a strain of 12.5%, where the stress is 99% of its highest.", "pure_host_peak_stress_on_the_same_k_points_GPa": {"r2SCAN": 34.6, "PBEsol": 33.5, "RPBE": 26.1}, "change_from_the_pure_host_percent": {"r2SCAN": -22.6, "PBEsol": -20.1, "RPBE": -20.7}, "agreement_on_the_change": "The methods agree on the sign. They span 2.5 percentage points, or 12% of their mean size.", "unstrained_crystal": {"space_group": "P3m1 (156)", "conventional_cell_to_which_the_indices_refer_as_a_mean_over_the_supercell": {"r2SCAN": {"a_ang": 3.206, "c_ang": 5.245, "gamma": 120.0}, "PBEsol": {"a_ang": 3.203, "c_ang": 5.24, "gamma": 120.0}, "RPBE": {"a_ang": 3.266, "c_ang": 5.339, "gamma": 120.0}}, "volume_that_the_guest_adds_good_to_about_1_r2SCAN_ang3": 4.1, "structure_r2SCAN": {"cell_ang": [[0.0, 0.0, 5.245], [6.413, 0.0, 0.0], [-3.206, 5.554, 0.0]], "atoms_ang": ["Ga 1.617 0.917 2.616", "N 0.000 1.851 1.948", "N 1.585 0.936 4.604", "Ga -1.612 4.623 0.013", "Ga 0.000 3.719 2.616", "N -1.608 4.625 1.976", "N 0.000 3.682 4.604", "Ga 3.206 1.862 0.013", "Ga 4.795 0.917 2.616", "N 3.206 1.857 1.976", "N 4.828 0.936 4.604", "Ga 1.612 4.623 0.013", "Ga 3.206 3.702 2.631", "N 1.608 4.625 1.976", "N 3.206 3.702 4.599", "Ge 0.000 1.851 -0.005"]}}, "path_r2SCAN": {"columns": ["strain_percent", "stress_GPa", "energy_meV_per_atom", "volume_change_percent", "strain_along_x_percent", "strain_along_y_percent", "the_Ge–N_bond_that_stretches_most_ang", "gap_eV"], "rows": ["0.0 | -0.02 | 0.0 | 0.0 | 0.0 | 0.0 | 1.952 | 0.0", "1.0 | 2.82 | 1.0 | 0.5 | -0.2 | -0.2 | 1.967 | 0.0", "2.5 | 7.06 | 6.3 | 1.3 | -0.6 | -0.6 | 1.992 | 0.0", "5.0 | 13.8 | 25.0 | 2.8 | -1.1 | -1.1 | 2.044 | 0.0", "7.5 | 19.7 | 54.7 | 4.4 | -1.5 | -1.5 | 2.112 | 0.0", "10.0 | 24.2 | 93.5 | 6.1 | -1.8 | -1.8 | 2.201 | 0.0", "11.2 | 26.0 | 115.4 | 7.0 | -1.9 | -1.9 | 2.254 | 0.0", "11.9 | 26.3 | 126.6 | 7.6 | -1.9 | -1.9 | 2.308 | 0.0", "12.5 | 26.5 | 137.9 | 8.1 | -2.0 | -2.0 | 2.451 | 0.0", "13.1 | 26.7 | 149.7 | 8.7 | -2.0 | -2.0 | 2.471 | 0.0", "13.8 | 26.8 | 161.2 | 9.2 | -2.0 | -2.0 | 2.552 | 0.0", "14.4 | 26.8 | 172.8 | 9.8 | -2.0 | -2.0 | 2.587 | 0.0", "15.0 | 25.6 | 184.5 | 10.6 | -2.0 | -2.0 | 2.674 | 0.0"]}, "path_PBEsol_strain_percent_and_stress_GPa": "0.0 -0.04; 1.0 2.64; 2.5 6.75; 5.0 13.3; 7.5 19.1; 10.0 23.7; 12.5 26.5; 13.5 26.8; 13.9 26.8; 14.2 26.4; 14.6 26.2; 15.0 25.5", "path_RPBE_strain_percent_and_stress_GPa": "0.0 -0.01; 1.0 2.45; 2.5 6.11; 5.0 11.7; 7.5 16.3; 10.0 19.5; 12.5 20.7; 13.8 20.6; 15.0 19.8", "at_the_highest_stress_r2SCAN": {"space_group": "P3m1 (156)", "stresses_xx_yy_zz_yz_xz_xy_GPa_tension_positive": [0.03, 0.03, 26.8, 0.0, 0.0, 0.0], "bonds_in_the_cell_with_their_lengths_unstrained_and_here_ang": ["1 Ge–N: 1.95 to 2.55", "1 Ga–N: 1.97 to 2.31", "3 Ga–N: 1.99 to 2.25", "3 Ga–N: 1.96 to 2.18", "6 Ga–N: 1.95 to 1.96", "6 Ga–N: 1.98 to 1.98", "6 Ga–N: 1.96 to 1.95", "3 Ge–N: 1.94 to 1.93", "3 Ga–N: 1.98 to 1.90"], "structure": {"cell_ang": [[0.0, 0.0, 5.966], [6.285, 0.0, 0.0], [-3.142, 5.443, 0.0]], "atoms_ang": ["Ga 1.589 0.897 2.971", "N 0.000 1.814 2.469", "N 1.569 0.909 5.220", "Ga -1.585 4.527 0.030", "Ga 0.000 3.649 2.971", "N -1.570 4.536 2.213", "N 0.000 3.626 5.220", "Ga 3.142 1.830 0.030", "Ga 4.696 0.897 2.971", "N 3.142 1.813 2.213", "N 4.716 0.909 5.220", "Ga 1.585 4.527 0.030", "Ga 3.142 3.628 2.934", "N 1.570 4.536 2.213", "N 3.142 3.628 5.242", "Ge 0.000 1.814 -0.083"]}}, "gaps_there_on_HSE06's_mesh_eV": {"HSE06": 0.0, "r2SCAN": 0.0}, "notes_on_the_results": {"doubts": ["At the highest stress, r²SCAN has a state with moments of up to 0.13 μB that is 0.3 meV an atom lower. On the same structure its stress is about 26.2 GPa, against 26.8 without spin."]}, "run_times": ["r²SCAN relaxation of the crystal, in VASP, 2 runs (4 atoms): 76 to 266 s each on 16 vCPUs (AMD EPYC).", "r²SCAN relaxations of the crystal with its guest, in VASP (16 atoms): 1,837 s on 32 vCPUs (AMD EPYC).", "r²SCAN relaxation of the crystal, in VASP, 2 runs (16 atoms): 4,255 to 13,428 s each on 32 vCPUs (AMD EPYC).", "r²SCAN relaxations along the path, in VASP, 5 runs (16 atoms): 743 to 2,041 s each on 32 vCPUs (AMD EPYC).", "r²SCAN relaxations along the path, in VASP, 2 runs (4 atoms): 985 to 1,068 s each on 16 vCPUs (AMD EPYC).", "r²SCAN phonons and stiffness of the unstrained crystal, in VASP (32 atoms): 2,977 s on 32 vCPUs (AMD EPYC).", "r²SCAN phonons and stiffness of the strained crystal, in VASP (32 atoms): 2,369 s on 32 vCPUs (Intel Xeon).", "r²SCAN single point at the peak, and a trial of moments, in VASP (16 atoms): 829 s on 32 vCPUs (AMD EPYC).", "HSE06 single point at the peak, in VASP (16 atoms): 1,022 s on 32 vCPUs (AMD EPYC).", "r²SCAN single point at the peak, in VASP (16 atoms): 61 s on 32 vCPUs (AMD EPYC).", "PBEsol relaxation of the crystal, in VASP (16 atoms): 260 s on 32 vCPUs (AMD EPYC).", "PBEsol relaxations along the path, in VASP, 3 runs (16 atoms): 867 to 1,432 s each on 32 vCPUs (AMD EPYC, Intel Xeon).", "PBEsol relaxation of the crystal, in VASP (4 atoms): 56 s on 16 vCPUs (Intel Xeon).", "PBEsol relaxations along the path, in VASP (4 atoms): 428 s on 16 vCPUs (AMD EPYC).", "RPBE relaxation of the crystal, in VASP (16 atoms): 260 s on 32 vCPUs (AMD EPYC).", "RPBE relaxations along the path, in VASP (16 atoms): 1,422 s on 32 vCPUs (AMD EPYC).", "RPBE relaxation of the crystal, in VASP (4 atoms): 56 s on 16 vCPUs (AMD EPYC).", "RPBE relaxations along the path, in VASP (4 atoms): 393 s on 16 vCPUs (AMD EPYC)."]}